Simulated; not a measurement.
{"material": "Fm-3m TaN(100) on Pca2₁ ZrO₂(100)", "family": "metals on semiconductors and insulators", "design": {"substrate": "ZrO2 Pca2_1", "film": "TaN Fm-3m", "fit": 1}, "method": "One abrupt interface between two stoichiometric slabs in vacuum, at 0 K, with the film strained to the substrate. Indices are on the axes of each space group's standard setting. Each crystal was relaxed beforehand in r²SCAN+rVV10 in VASP. The learned potential PET-MAD ranked its faces and endings, and with D3 chose the arrangement, and but for magnetic metals and some other magnets set the film's thinning and inner displacements and each slab's far face, which DFT holds as they are. r²SCAN+rVV10 in our DFT code (PAW, 480 eV, dipole correction) relaxed up to 6 Å on each side of the interface, and the same atoms of each slab alone, for up to three pairs of endings. The values are those of the pair with the highest work of separation less the cost of its two cuts, which is the potential's less what the bare slabs gain in DFT. Band edges are those of the unstrained bulk crystals in HSE06, plus any spin–orbit shift from r²SCAN in VASP, lined up by the atoms' potentials in each slab's middle, and followed to the interface along any field there.", "check_against_measurements": {"summary": "The barriers were compared with published measurements on 249 pairs, whatever face was measured and with a pair's two barriers related by its measured gap, and were 0.45 eV off for electrons and 0.53 for holes (root mean square), with the largest misses on wide gaps. Their differences between two substrates under one metal beat predicting none, though for electrons only narrowly without the gaps of over 5 eV, but those between two metals on one substrate didn't: they were 0.44 eV off against 0.38, though 70% of those measured at 0.2 eV or more had the right sign. The works were compared with those of 62 pairs, mostly from liquid drops on ceramics or glass and then raised by 28% (the median by which the solid metals' calculated surface energies exceed their liquids' measured surface tensions), and were 0.76 J/m² too high on average, most of all on nitrides, SiC and diamond, and their differences were worse than predicting none (1.04 against 0.54 J/m²). The dipole is unchecked. Where two metals' barriers were calculated to differ by 0.65 eV or more, the measured difference was typically a third of that, so a ranking of metals is the calculation's, and may not hold in real contacts. The 25 electron barriers that were calculated at 0.6 eV or less, with 1.5 eV or more for holes, were 0.5 eV too low on average. About a fifth of the library was added after this comparison: most of its magnets, ordered alloys and semimetals, every crystal of over 24 atoms, and those with Pr, Nd or a noble gas. Eleven electron barriers with those metals, seven of them Cr's, were then 0.77 eV off, or 0.43 without Cr on BN, which was 2.2 eV too low. Three more were stopped unfinished.", "properties": {"electron barrier": {"bar": "missed, with an error in a change of substrate of 0.63 eV, against a bar of 0.40 and 1.31 for predicting no change", "least_change_taken_as_resolved": "0.65 eV"}, "hole barrier": {"bar": "missed, with an error in a change of substrate of 0.80 eV, against a bar of 0.40 and 1.71 for predicting no change", "least_change_taken_as_resolved": "0.8 eV"}}, "failed": {"a barrier's change between two metals on one substrate": "an error of 0.44 eV, against a bar of 0.40 and 0.38 for predicting no change", "work of separation": "an error in a change of 1.04 J/m², against a bar of 0.45 and 0.54 for predicting no change"}}, "known_limit": "Against measurements of liquid metals on crystals with a gap, this method's works of separation did worse than predicting no change. They are those of ideal, clean faces, and can be many times the measured ones, above all on diamond, SiC and nitrides.", "warnings": ["Nothing tests how far the two crystals would react in time, or whether this interface could be grown. Other faces, endings or oxygen contents can give very different values."], "caution": "Some of these results are doubtful; see the notes after them.", "substrate": {"formula": "ZrO2", "space_group": "Pca2_1", "lattice_lengths_A": [5.272, 5.064, 5.085], "face": "(100)", "cells_in_the_ending": 1, "outer_planes_before_relaxing": "O, O at 0.5 Å, Zr at 1.1 Å, Zr at 1.4 Å (the cut goes through a plane of O₂, and leaves it partly filled, with O)", "on_the_relaxed_bare_face": "each element's outermost atom lies at a depth of 0.0 Å for O and 0.9 Å for Zr", "hse06_gap_eV": 5.5, "r2scan_rvv10_gap_without_spin_orbit_coupling_eV": 4.39, "spin_orbit_coupling_included": true, "bare_ionisation_energy_eV": 8.52, "bare_electron_affinity_eV": 3.02}, "film": {"formula": "TaN", "space_group": "Fm-3m", "lattice_lengths_A": [4.389, 4.389, 4.389], "face": "(100)", "cells_in_the_ending": 1, "outer_planes_before_relaxing": "TaN, TaN at 2.2 Å", "on_the_relaxed_bare_face": "each element's outermost atom lies at a depth of 0.0 Å for N and 0.4 Å for Ta", "note": "The lattice lengths are the unstrained crystal's, and the bare levels the strained film's.", "bare_work_function_eV": 2.81}, "fit": "5 cells of TaN(100) on 2 of ZrO₂(100), with [01-3] along [011], in 51.5 Å² and 144 atoms; the film is strained by +3.6% and +3.2% in the plane and −1.2% along its normal", "values": {"electron_barrier_eV": 1.0, "hole_barrier_eV": 4.5, "work_of_separation_J_per_m2": 2.55, "shortest_distance_across_A": 2.06, "interface_dipole_eV": -1.21}, "standard_errors": {}, "definitions": {"electron_barrier_eV": "The substrate's conduction edge less the Fermi level.", "hole_barrier_eV": "The Fermi level less the substrate's valence edge.", "work_of_separation_J_per_m2": "The energy to part the interface into two relaxed slabs, with the film still strained.", "shortest_distance_across_A": "The shortest distance between an atom of the substrate and one of the film.", "interface_dipole_eV": "How far joining raises the film's levels against the substrate's, from where a common vacuum level puts them."}, "search": ["the learned potential PET-MAD, with D3's dispersion, relaxed 32 placings, and has a work of separation of 2.57 J/m² for this one", "ZrO₂ ends, before relaxing and in one cell of its face, in O, O at 0.5 Å, Zr at 1.1 Å, Zr at 1.4 Å (the cut goes through a plane of O₂, and leaves it partly filled, with O)", "TaN ends, before relaxing and in one cell of its face, in TaN, TaN at 2.2 Å"], "other_endings": [], "bonding": "shortest distance across 2.06 Å (Ta–O, the film's atom first); contacts within 1.17 times their covalent radii and 0.7 Å of both atoms' shortest: Ta–O 9.7 per nm² at 2.06–2.24 Å, N–Zr 5.8 per nm² at 2.23–2.42 Å", "structure": {"cell_A": [[5.064, 5.085, 0.0], [-5.064, 5.085, 0.0], [0.0, 0.0, 44.8]], "symbols": "O O Zr Zr O O O O Zr Zr O O O O Zr Zr O O O O Zr Zr O O O O Zr Zr O O O O Zr Zr O O O O Zr Zr O O O O Zr Zr O O O O Zr Zr O O O O Zr Zr O O O O Zr Zr O O O O Zr Zr O O O O Zr Zr O O O O Zr Zr O O Ta N Ta N Ta N Ta N Ta N Ta N Ta N Ta N Ta N Ta N Ta N Ta N Ta N Ta N Ta N Ta N Ta N Ta N Ta N Ta N Ta N Ta N Ta N Ta N Ta N Ta N Ta N Ta N Ta N Ta N", "substrate_atoms": 84, "positions_from_the_learned_potential_A": [[0.03, 8.92, 7.12], [-2.56, 6.23, 7.3], [1.22, 2.55, 8.07], [-1.23, 5.04, 8.22], [2.74, 3.48, 8.92], [0.1, 1.27, 9.18], [0.11, 3.8, 9.72], [-2.3, 5.95, 10.04], [-1.21, 7.63, 10.66], [-3.87, 5.06, 10.95], [2.21, 3.31, 11.55], [-0.18, 6.35, 11.97], [-0.18, 8.89, 12.29], [-2.89, 5.79, 12.76], [1.18, 2.55, 13.29], [-1.18, 5.09, 13.62], [2.89, 3.25, 14.15], [0.19, 1.27, 14.68], [0.19, 3.81, 14.87], [-2.17, 5.79, 15.39], [-1.18, 7.64, 15.93], [-3.88, 5.09, 16.25], [2.17, 3.25, 16.79], [-0.19, 6.36, 17.32], [-0.19, 8.9, 17.5], [-2.89, 5.79, 18.03], [1.18, 2.55, 18.57], [-1.18, 5.09, 18.89], [2.89, 3.25, 19.43], [0.16, 1.26, 20.0], [0.18, 3.8, 20.11], [-2.19, 5.81, 20.7], [-1.14, 7.64, 21.19], [-3.88, 5.06, 21.58], [2.2, 3.39, 22.04], [0.15, 6.5, 22.46], [-0.36, 8.94, 22.79], [-2.75, 5.91, 23.28], [1.45, 2.55, 23.71], [-1.82, 4.09, 24.16], [3.14, 3.45, 24.7], [-0.28, 2.39, 24.86], [0.03, 3.84, 7.12], [2.51, 6.23, 7.3], [1.22, 7.64, 8.07], [3.83, 5.04, 8.22], [-2.32, 3.48, 8.92], [0.1, 6.35, 9.18], [0.11, 8.89, 9.72], [2.77, 5.95, 10.04], [-1.21, 2.54, 10.66], [1.19, 5.06, 10.95], [-2.86, 3.31, 11.55], [-0.18, 1.26, 11.97], [-0.18, 3.8, 12.29], [2.17, 5.79, 12.76], [1.18, 7.64, 13.29], [3.88, 5.09, 13.62], [-2.17, 3.25, 14.15], [0.19, 6.36, 14.68], [0.19, 8.9, 14.87], [2.89, 5.79, 15.39], [-1.18, 2.55, 15.93], [1.18, 5.09, 16.25], [-2.89, 3.25, 16.79], [-0.19, 1.27, 17.32], [-0.19, 3.81, 17.5], [2.17, 5.79, 18.03], [1.18, 7.64, 18.57], [3.88, 5.09, 18.89], [-2.17, 3.25, 19.43], [0.16, 6.35, 19.92], [0.24, 8.88, 20.18], [2.84, 5.87, 20.82], [-1.18, 2.57, 21.19], [1.08, 5.07, 21.4], [-2.71, 3.4, 22.36], [-0.12, 1.28, 22.62], [-0.17, 3.85, 22.76], [2.21, 6.49, 24.56], [0.26, 7.41, 24.27], [4.06, 5.38, 24.34], [-3.99, 4.23, 24.81], [-0.74, 5.66, 24.85], [-2.81, 6.66, 37.38], [3.24, 3.61, 37.68], [3.04, 3.58, 35.44], [-3.05, 6.64, 35.32], [-2.76, 6.73, 33.19], [3.34, 3.69, 33.23], [2.95, 3.53, 31.08], [-3.09, 6.55, 31.05], [-2.87, 6.64, 28.85], [3.3, 3.51, 28.94], [2.92, 3.47, 26.81], [-3.07, 6.55, 26.6], [4.28, 5.65, 37.38], [0.2, 2.59, 37.68], [-0.0, 2.56, 35.44], [4.04, 5.62, 35.32], [4.33, 5.71, 33.19], [0.3, 2.67, 33.23], [0.09, 2.56, 31.09], [4.11, 5.58, 31.02], [4.01, 5.56, 28.79], [0.05, 2.6, 28.95], [0.19, 2.65, 26.84], [4.15, 5.41, 26.58], [-1.8, 3.61, 37.38], [-0.81, 5.64, 37.68], [-1.02, 5.61, 35.44], [-2.04, 3.58, 35.32], [-1.75, 3.68, 33.19], [-0.71, 5.72, 33.23], [-1.11, 5.57, 31.08], [-1.91, 3.43, 31.03], [-2.04, 3.77, 28.86], [-0.77, 5.69, 28.96], [-1.12, 5.61, 26.86], [-1.91, 3.5, 26.62], [0.22, 7.68, 37.38], [-3.85, 4.63, 37.68], [-4.05, 4.59, 35.44], [-0.01, 7.65, 35.32], [0.28, 7.74, 33.19], [-3.75, 4.7, 33.23], [-3.9, 4.41, 31.06], [-0.09, 7.6, 31.06], [0.31, 7.7, 28.89], [-4.09, 4.77, 28.98], [-3.87, 4.51, 26.83], [0.09, 7.55, 26.72], [1.24, 4.63, 37.38], [2.23, 6.66, 37.68], [2.02, 6.63, 35.44], [1.0, 4.6, 35.32], [1.29, 4.69, 33.19], [2.33, 6.74, 33.23], [1.97, 6.61, 31.08], [0.92, 4.62, 31.06], [1.3, 4.62, 28.92], [2.22, 6.72, 28.93], [2.11, 6.37, 26.78], [0.98, 4.58, 26.73]], "relaxed_positions_A": [[0.03, 8.92, 7.12], [-2.56, 6.23, 7.3], [1.22, 2.55, 8.07], [-1.23, 5.04, 8.22], [2.74, 3.48, 8.92], [0.1, 1.27, 9.18], [0.11, 3.8, 9.72], [-2.3, 5.95, 10.04], [-1.21, 7.63, 10.66], [-3.87, 5.06, 10.95], [2.21, 3.31, 11.55], [-0.18, 6.35, 11.97], [-0.18, 8.89, 12.29], [-2.89, 5.79, 12.76], [1.18, 2.55, 13.29], [-1.18, 5.09, 13.62], [2.89, 3.25, 14.15], [0.19, 1.27, 14.68], [0.19, 3.81, 14.87], [-2.17, 5.79, 15.39], [-1.18, 7.64, 15.93], [-3.88, 5.09, 16.25], [2.17, 3.25, 16.79], [-0.19, 6.36, 17.32], [-0.19, 8.9, 17.5], [-2.89, 5.79, 18.03], [1.18, 2.55, 18.57], [-1.18, 5.09, 18.89], [2.89, 3.25, 19.43], [0.18, 1.26, 19.94], [0.19, 3.8, 20.1], [-2.16, 5.79, 20.67], [-1.11, 7.63, 21.2], [-3.86, 5.03, 21.6], [2.23, 3.37, 22.03], [0.18, 6.49, 22.43], [-0.32, 8.92, 22.73], [-2.73, 5.9, 23.24], [1.5, 2.54, 23.74], [-1.79, 4.12, 24.18], [3.16, 3.48, 24.7], [-0.23, 2.35, 24.83], [0.03, 3.84, 7.12], [2.51, 6.23, 7.3], [1.22, 7.64, 8.07], [3.83, 5.04, 8.22], [-2.32, 3.48, 8.92], [0.1, 6.35, 9.18], [0.11, 8.89, 9.72], [2.77, 5.95, 10.04], [-1.21, 2.54, 10.66], [1.19, 5.06, 10.95], [-2.86, 3.31, 11.55], [-0.18, 1.26, 11.97], [-0.18, 3.8, 12.29], [2.17, 5.79, 12.76], [1.18, 7.64, 13.29], [3.88, 5.09, 13.62], [-2.17, 3.25, 14.15], [0.19, 6.36, 14.68], [0.19, 8.9, 14.87], [2.89, 5.79, 15.39], [-1.18, 2.55, 15.93], [1.18, 5.09, 16.25], [-2.89, 3.25, 16.79], [-0.19, 1.27, 17.32], [-0.19, 3.81, 17.5], [2.17, 5.79, 18.03], [1.18, 7.64, 18.57], [3.88, 5.09, 18.89], [-2.17, 3.25, 19.43], [0.18, 6.34, 19.88], [0.24, 8.88, 20.14], [2.87, 5.85, 20.78], [-1.14, 2.55, 21.23], [1.12, 5.05, 21.42], [-2.68, 3.38, 22.34], [-0.09, 1.28, 22.58], [-0.14, 3.85, 22.76], [2.22, 6.51, 24.48], [0.33, 7.42, 24.26], [4.08, 5.39, 24.39], [-4.03, 4.28, 24.77], [-0.74, 5.71, 24.81], [-2.85, 6.63, 37.34], [3.2, 3.57, 37.64], [3.0, 3.54, 35.4], [-3.09, 6.6, 35.28], [-2.8, 6.69, 33.15], [3.3, 3.65, 33.19], [2.96, 3.51, 31.05], [-2.99, 6.45, 30.96], [-2.92, 6.69, 28.77], [3.38, 3.41, 28.93], [3.0, 3.48, 26.81], [-3.08, 6.56, 26.53], [4.24, 5.61, 37.34], [0.16, 2.56, 37.64], [-0.04, 2.52, 35.4], [4.0, 5.58, 35.28], [4.29, 5.67, 33.15], [0.26, 2.63, 33.19], [0.36, 2.66, 31.03], [4.17, 5.59, 31.0], [3.96, 5.49, 28.81], [0.0, 2.48, 28.85], [0.24, 2.78, 26.79], [4.17, 5.43, 26.62], [-1.84, 3.58, 37.34], [-0.85, 5.61, 37.64], [-1.05, 5.57, 35.4], [-2.08, 3.55, 35.28], [-1.79, 3.64, 33.15], [-0.75, 5.68, 33.19], [-1.08, 5.58, 31.07], [-1.75, 3.5, 30.92], [-1.94, 3.73, 28.71], [-0.74, 5.69, 28.93], [-1.1, 5.6, 26.83], [-1.91, 3.5, 26.44], [0.18, 7.64, 37.34], [-3.89, 4.59, 37.64], [-4.09, 4.56, 35.4], [-0.05, 7.62, 35.28], [0.24, 7.71, 33.15], [-3.79, 4.67, 33.19], [-3.88, 4.36, 31.04], [-0.09, 7.59, 30.99], [0.37, 7.72, 28.84], [-4.03, 4.78, 28.95], [-3.81, 4.49, 26.83], [0.09, 7.57, 26.67], [1.2, 4.59, 37.34], [2.19, 6.62, 37.64], [1.98, 6.59, 35.4], [0.96, 4.56, 35.28], [1.25, 4.66, 33.15], [2.29, 6.7, 33.19], [2.04, 6.83, 31.08], [1.08, 4.8, 30.99], [1.29, 4.58, 28.85], [2.22, 6.67, 28.89], [2.14, 6.4, 26.71], [1.04, 4.65, 26.6]], "largest_force_eV_per_A": 0.07}, "notes_on_the_results": {"warnings": ["ZrO₂'s bare levels, and so the dipole, are those of its partly filled plane, and may be far from a real surface's. So may the line-up, where the crystals hardly bond.", "The joined cell has rearranged, moving an atom of O in ZrO₂ by 2.1 Å, and another search could end elsewhere."]}, "run_times": ["structure search with the learned potential PET-MAD and D3 (144 atoms): 223 s on 16 vCPUs (Intel Xeon).", "r²SCAN+rVV10 potentials and edges of a bulk crystal in our DFT code (12 atoms): 8 s on 16 vCPUs (Intel Xeon).", "HSE06 band edges of a bulk crystal in our DFT code (12 atoms): 8 s on 16 vCPUs (AMD EPYC).", "r²SCAN+rVV10 relaxation of a slab in our DFT code, 3 runs (60 to 144 atoms): 28 to 866 s each on 16 vCPUs (AMD EPYC, Intel Xeon).", "r²SCAN+rVV10 single point of a slab in our DFT code (144 atoms): 215 s on 60 vCPUs (AMD EPYC).", "r²SCAN+rVV10 single point of a slab in our DFT code, 2 runs (60 to 84 atoms): 54 to 114 s each on 16 vCPUs (AMD EPYC)."]}